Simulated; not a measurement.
{"formula": "GaSb3(PO4)6", "space_group": "R3", "property": "Bader charges", "method": {"name": "r²SCAN, with Bader's analysis of the density", "program": "our DFT code", "known_error": "In our tests on over 100 crystals, our DFT code's and VASP's mean charges of an element differed by 0.01 e in the median, and by about 0.3 e at most, in perchlorates, where our DFT code's match a calculation with all the electrons."}, "notes": ["Sites are numbered by element in the order of the structure's list, and are given only where an element's atoms differ by 0.05 e or more.", "A Bader charge is not an oxidation state: in a salt it's usually smaller, and in an alloy it also counts how the atoms share the space.", "Our own script averages the atoms' charges, and gives any maximum of the density on a bond between two like atoms of a non-metal or metalloid to those atoms.", "The values leave out spin–orbit coupling.", "The remaining notes are on the crystal's structure and ground state.", "The gap in r²SCAN is typically 20 to 30% too narrow, by our tests."], "structure": {"cell": {"a": 8.265, "c": 22.303}, "sites": [["Ga", "3a", 0, 0, 0.0005], ["Sb", "3a", 0, 0, 0.21], ["Sb", "3a", 0, 0, 0.5082], ["Sb", "3a", 0, 0, 0.7161], ["P", "9b", 0.0043, 0.7096, 0.6086], ["P", "9b", 0.0499, 0.3808, 0.7745], ["O", "9b", 0.007, 0.1975, 0.0504], ["O", "9b", 0.0347, 0.8322, 0.9491], ["O", "9b", 0.0833, 0.8608, 0.5587], ["O", "9b", 0.0885, 0.8651, 0.2596], ["O", "9b", 0.1468, 0.6846, 0.334], ["O", "9b", 0.1658, 0.467, 0.4371], ["O", "9b", 0.1926, 0.4424, 0.8269], ["O", "9b", 0.1952, 0.4452, 0.1244]], "relaxed_in": "r²SCAN", "starting_structure": "a guess, made by putting other elements into another crystal's structure, and relaxing or resizing it with learned potentials"}, "values": {"mean_charges_e": {"Ga": 2.19, "Sb": 3.29, "P": 3.91, "O": -1.48}, "charges_of_unlike_sites_e": {"O1": -1.53, "O2": -1.5, "O3": -1.47, "O4": -1.47, "O5": -1.49, "O6": -1.45, "O7": -1.47, "O8": -1.47}, "mean_basin_volumes_Å3": {"Ga": 6.5, "Sb": 8.4, "P": 2.7, "O": 15.6}}, "ground_state": {"method": "r²SCAN", "program": "our DFT code", "energy_above_hull_meV_per_atom": 0, "magnetic_order": "none"}, "notes_on_the_results": {"notes": ["The basins leave out 4% of the cell, where the density is under 0.001 electrons per bohr³."]}, "run_times": {"this_property": ["Our DFT code, r²SCAN single point with Bader charges (34 atoms, 98 k-points): 23 s on 16 vCPUs (AMD EPYC)."]}}